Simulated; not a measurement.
{"formula": "La3Mg2Au3Sn", "space_group": "Amm2", "property": "Bader charges", "method": {"name": "r²SCAN, with Bader's analysis of the density", "program": "our DFT code", "known_error": "In our tests on over 100 crystals, our DFT code's and VASP's mean charges of an element differed by 0.01 e in the median, and by about 0.3 e at most, in perchlorates, where our DFT code's match a calculation with all the electrons."}, "notes": ["Sites are numbered by element in the order of the structure's list, and are given only where an element's atoms differ by 0.05 e or more.", "A Bader charge is not an oxidation state: in a salt it's usually smaller, and in an alloy it also counts how the atoms share the space.", "Our own script averages the atoms' charges, and gives any maximum of the density on a bond between two like atoms of a non-metal or metalloid to those atoms.", "Electrons between the atoms, as in an electride, count as an atom's unless the density has a maximum there.", "The values leave out spin–orbit coupling."], "values": {"mean_charges_e": {"La": 1.45, "Mg": 1.4, "Au": -2.12, "Sn": -0.78}, "charges_of_unlike_sites_e": {"Au1": -2.35, "Au2": -2.01}, "mean_basin_volumes_Å3": {"La": 23.7, "Mg": 8.3, "Au": 36.5, "Sn": 30.8}}, "structure": {"cell": {"a": 4.36, "b": 13.253, "c": 7.892}, "sites": [["La", "2a", 0, 0, 0], ["La", "4d", 0, 0.2023, 0.3694], ["Mg", "4e", 0.5, 0.119, 0.6966], ["Au", "2a", 0, 0, 0.6049], ["Au", "4e", 0.5, 0.1722, 0.0642], ["Sn", "2b", 0.5, 0, 0.3395]], "relaxed_in": "r²SCAN", "starting_structure": "a guess, made by putting other elements into another crystal's structure, and relaxing or resizing it with learned potentials"}, "ground_state": {"method": "r²SCAN", "program": "our DFT code", "energy_above_hull_meV_per_atom": 0, "magnetic_order": "none"}, "run_times": {"this_property": ["Our DFT code, r²SCAN single point with Bader charges (9 atoms, 384 k-points): 65 s on 4 vCPUs (AMD EPYC)."]}}